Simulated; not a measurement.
{"series": "Paramagnetic pairs with Al on a site of Si in orthorhombic Si₂N₂O, at the charge 0", "what_changes": "its partner (a small v is a vacancy)", "about": "These values are gathered from the members' own records, and the series may have further members that aren't given here. A pair of members is compared in the methods that have both. The methods disagree on it if two put it in opposite orders, each by more than any stated margin, and it's otherwise too close to tell if one is within that margin. Signs are counted likewise. A percentage is null where the mean size is within the margin. Agreement between methods doesn't show that they're right.", "quantities": [{"quantity": "the principal hyperfine coupling of ¹⁴N, for the shell and along the axis where it's largest in HSE06, in MHz", "methods_and_checks": ["These are calculated by DFT in VASP, in HSE06, a dielectric-dependent PBE0, r²SCAN and PBEsol, all at HSE06's static structure, with no spin–orbit coupling. Even in the hybrids, a small isotropic part can be off by tens of per cent or more for that reason, as each record's tests on radicals show. Each cell has one k-point. For the same spin density a coupling goes as 1/S. Against measured couplings, HSE06's median error in size was 7% for nuclei other than transition-metal guests' own, which passed our check, and 39% for those, which missed it: d³ and d⁵ ions were too small, and the d⁷ and d⁸ ions of Co, Ni and Cu too large."], "members": [{"member": "Al_Si, S = 1", "HSE06": 49.7, "DD-PBE0": 51.4, "r²SCAN": 58.2, "PBEsol": 35.9}, {"member": "B_Si, S = 1", "HSE06": 54.2, "DD-PBE0": 56.8, "r²SCAN": 59.9, "PBEsol": 34.2}, {"member": "N_O, S = 1", "HSE06": 40.8, "DD-PBE0": 42.6, "r²SCAN": 62.2}, {"member": "v_O, S = 1/2", "note": "never the lowest charge", "HSE06": 29.8, "DD-PBE0": 30.2, "r²SCAN": 31.8, "PBEsol": 28.3}]}, {"quantity": "the principal hyperfine coupling of ¹⁷O, for the shell and along the axis where it's largest in HSE06, in MHz", "methods_and_checks": ["These are calculated by DFT in VASP, in HSE06, a dielectric-dependent PBE0, r²SCAN and PBEsol, all at HSE06's static structure, with no spin–orbit coupling. Even in the hybrids, a small isotropic part can be off by tens of per cent or more for that reason, as each record's tests on radicals show. Each cell has one k-point. For the same spin density a coupling goes as 1/S. Against measured couplings, HSE06's median error in size was 7% for nuclei other than transition-metal guests' own, which passed our check, and 39% for those, which missed it: d³ and d⁵ ions were too small, and the d⁷ and d⁸ ions of Co, Ni and Cu too large."], "members": [{"member": "Al_Si, S = 1", "HSE06": -9.48, "DD-PBE0": -9.86, "r²SCAN": -9.64, "PBEsol": -7.82}, {"member": "B_Si, S = 1", "HSE06": -21.0, "DD-PBE0": -21.7, "r²SCAN": -22.2, "PBEsol": -18.0}, {"member": "N_O, S = 1", "HSE06": -1.74, "DD-PBE0": -1.56, "r²SCAN": -2.31, "PBEsol": -2.67}, {"member": "v_O, S = 1/2", "note": "never the lowest charge", "HSE06": -4.98, "DD-PBE0": -4.81, "r²SCAN": -5.73, "PBEsol": -5.97}], "agreement": {"margin": 1.0, "all methods": {"on_each_member's_sign": {"agree": 4, "disagree": 0}, "on_each_pair's_order": {"agree": 6, "disagree": 0}}, "DD-PBE0 against HSE06": {"on_each_member's_sign": {"agree": 4, "disagree": 0}, "on_each_pair's_order": {"agree": 6, "disagree": 0}, "mean_difference": -0.182, "mean_absolute_difference_as_percent_of_the_mean_size": 3.8, "mean_absolute_difference_in_changes_between_members_as_percent_of_their_mean_size": 5.1}, "r²SCAN against HSE06": {"on_each_member's_sign": {"agree": 4, "disagree": 0}, "on_each_pair's_order": {"agree": 6, "disagree": 0}, "mean_difference": -0.67, "mean_absolute_difference_as_percent_of_the_mean_size": 7.2, "mean_absolute_difference_in_changes_between_members_as_percent_of_their_mean_size": 5.3}, "PBEsol against HSE06": {"on_each_member's_sign": {"agree": 4, "disagree": 0}, "on_each_pair's_order": {"agree": 6, "disagree": 0}, "mean_difference": 0.685, "mean_absolute_difference_as_percent_of_the_mean_size": 17.7, "mean_absolute_difference_in_changes_between_members_as_percent_of_their_mean_size": 23.4}}}, {"quantity": "the principal hyperfine coupling of ²⁹Si, for the shell and along the axis where it's largest in HSE06, in MHz", "methods_and_checks": ["These are calculated by DFT in VASP, in HSE06, a dielectric-dependent PBE0, r²SCAN and PBEsol, all at HSE06's static structure, with no spin–orbit coupling. Even in the hybrids, a small isotropic part can be off by tens of per cent or more for that reason, as each record's tests on radicals show. Each cell has one k-point. For the same spin density a coupling goes as 1/S. Against measured couplings, HSE06's median error in size was 7% for nuclei other than transition-metal guests' own, which passed our check, and 39% for those, which missed it: d³ and d⁵ ions were too small, and the d⁷ and d⁸ ions of Co, Ni and Cu too large."], "members": [{"member": "Al_Si, S = 1", "HSE06": 14.7, "DD-PBE0": 15.3, "r²SCAN": 14.5, "PBEsol": 10.6}, {"member": "B_Si, S = 1", "HSE06": 14.8, "DD-PBE0": 15.6, "r²SCAN": 14.6, "PBEsol": 10.7}, {"member": "N_O, S = 1", "HSE06": 25.5, "DD-PBE0": 26.4, "r²SCAN": 27.0, "PBEsol": 22.7}, {"member": "v_O, S = 1/2", "note": "never the lowest charge", "HSE06": -430.0, "DD-PBE0": -435.0, "r²SCAN": -448.0, "PBEsol": -410.0}], "agreement": {"margin": 1.0, "all methods": {"on_each_member's_sign": {"agree": 4, "disagree": 0}, "on_each_pair's_order": {"agree": 5, "disagree": 0, "too_close_to_tell": 1}}, "DD-PBE0 against HSE06": {"on_each_member's_sign": {"agree": 4, "disagree": 0}, "on_each_pair's_order": {"agree": 5, "disagree": 0, "too_close_to_tell": 1}, "mean_difference": -0.675, "mean_absolute_difference_as_percent_of_the_mean_size": 1.5, "mean_absolute_difference_in_changes_between_members_as_percent_of_their_mean_size": 1.3}, "r²SCAN against HSE06": {"on_each_member's_sign": {"agree": 4, "disagree": 0}, "on_each_pair's_order": {"agree": 5, "disagree": 0, "too_close_to_tell": 1}, "mean_difference": -4.22, "mean_absolute_difference_as_percent_of_the_mean_size": 4.1, "mean_absolute_difference_in_changes_between_members_as_percent_of_their_mean_size": 4.3}, "PBEsol against HSE06": {"on_each_member's_sign": {"agree": 4, "disagree": 0}, "on_each_pair's_order": {"agree": 5, "disagree": 0, "too_close_to_tell": 1}, "mean_difference": 2.25, "mean_absolute_difference_as_percent_of_the_mean_size": 6.4, "mean_absolute_difference_in_changes_between_members_as_percent_of_their_mean_size": 5.4}}}]}